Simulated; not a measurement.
{"property": "how strain changes a point defect's energies", "host": "monoclinic HfO2", "formula": "HfO2", "defect": "N on a site of O", "symbol": "N_O", "method": "Plane-wave PAW DFT, in a supercell of 144 sites with one k-point away from Γ, Gaussian smearing of 0.01 eV and no symmetry, at 0 K and without vibrations, dispersion or spin–orbit coupling. Each charge starts from its own lowest site, structure and spin, which a search of many sites, rebonded shapes and random moves had found in r²SCAN and HSE06, without strain and with an older build. HSE06 relaxed the atoms to 0.005 eV/Å without strain, and to 0.01 at each strain of the series. DD-r²SCAN and r²SCAN each moved the atoms again, without strain. Each method has its own lattice and elastic constants, and its cutoff's middle is 510 eV in HSE06, 570 eV in DD-r²SCAN and 570 eV in r²SCAN. DD-r²SCAN is a dielectric-dependent global hybrid on r²SCAN, whose 22.0% of exact exchange is the inverse of r²SCAN's optical permittivity. Each relaxed cell was searched for lower electronic states, with an open shell's net spin held. A strained one starts from the unstrained structure and magnetic order, so another form may come lower under strain. Dipoles come from the stress less the perfect supercell's, averaged over the defect's own symmetry. Charged formation energies have Kumagai and Oba's correction, with r²SCAN's static permittivity and its slope in the strain. Their dipoles take the band edge's own slope, in place of the program's estimated offset.", "known_error": "Against measurements, and as a share of their mean size, HSE06 missed the volumes of 12 dopants in Si, Ge, GaAs and diamond by 20% on average, the pressure shifts of 16 levels in Si, Ge, GaAs and InP by 19%, and the traceless dipoles of 6 defects in Si and diamond by 26%, with every clear sign right. Most of those levels' shifts are largely the band's own. No other host was checked, and so no oxide or nitride.", "definitions": "Strain and stress are positive in tension. The conventional cell's a lies along x and its b in the plane of x and y, and tensors are listed as xx, yy, zz, yz, xz and xy. The elastic dipole is minus the formation energy's slope in the strain, with the atoms' chemical potentials fixed. The relaxation volume is that energy's slope in the pressure, where 1 Å³ is 6.24 meV/GPa. It's the crystal's change of volume at a fixed number of sites. An atom's listed neighbours are only its nearest, and may leave out bonds that are over about a tenth longer. A charged defect's values depend on where its electrons go, and have the Fermi level tied to the valence band's top unless they name the conduction band. Where a strain splits either edge, dipoles and slopes take its mean, while the series takes the highest valence state and the lowest conduction one. Under biaxial strain the crystal is a film on the named plane with a free face, and under uniaxial stress a bar along the named direction with free sides, both by linear elasticity. The values hold only for the printed form and its copies under the host's symmetry. Any form on an unlike site or along an unlike bond wasn't strained, though it can lie close in energy and have slopes of the other sign.", "notes": ["By the search it can also take the charge +5 and +6, at which it wasn't strained.", "All the methods share a supercell and k-point that needn't have the host's symmetry. Where an unpaired electron has nearly equal orbitals to choose from, that can pick one or turn the dipole.", "In HSE06 the correction for the charge's images gives +3 Å³ of the relaxation volume of the charge +4, which is less sure for that."], "host_crystal": {"space_group": "P2_1/c", "a_b_c_Å": {"HSE06": [5.127, 5.174, 5.302], "DD-r²SCAN": [5.102, 5.164, 5.274], "r²SCAN": [5.113, 5.182, 5.295]}, "β_in_HSE06_degrees": 99.6, "volume_per_atom_Å3": {"HSE06": 11.56, "DD-r²SCAN": 11.42, "r²SCAN": 11.53}, "bulk_modulus_GPa": {"HSE06": 209, "DD-r²SCAN": 202, "r²SCAN": 195}, "elastic_constants_in_HSE06_GPa": {"C11": 358, "C12": 180, "C13": 107, "C15": 45, "C22": 421, "C23": 174, "C25": -9, "C33": 305, "C35": 2, "C44": 97, "C46": -11, "C55": 101, "C66": 141}, "band_gap_eV": {"HSE06": 5.72, "DD-r²SCAN": 6.59, "r²SCAN": 4.59}, "gap_under_pressure_meV_per_GPa": {"HSE06": 0.4, "DD-r²SCAN": 7.8, "r²SCAN": 5.4}, "dipole_to_add_per_unit_charge_for_the_conduction_band_in_HSE06_eV": [0.9, 1.7, -2.1, 0.0, -2.7, 0.0]}, "states": [{"charge": 4, "net_spin_μB": 1, "structure_in_HSE06": {"point_group_within_0.04_Å": "1", "in_words": "One N lies between the sites, with 2 O at 1.33 to 1.35 Å. A site of O, which in the perfect crystal has 3 neighbours at a mean 2.08 Å, is empty, with 3 Hf at 2.25 to 2.33 Å from its middle. The host's other largest moves are O by 0.54 Å, O by 0.45 Å and O by 0.38 Å. The largest moments, in μB, are 0.57 on N, 0.18 on O and 0.13 on O.", "nearest_atoms_Å": ["N -0.09 0.90 0.57", "O -0.29 0.10 1.62", "O -0.63 2.10 0.87", "Hf 1.37 0.82 -1.36", "Hf -1.84 -2.04 -0.91", "Hf 0.96 -1.75 1.39", "O 0.40 -0.23 -2.88"]}, "Bader_charges_and_volumes_in_HSE06": "N +0.19 e and 8.7 Å³; the perfect host's Hf +2.77 e and 9.8 Å³; the perfect host's O -1.39 e and 12.5 Å³", "elastic_dipole_eV": {"HSE06": [7.4, 10.9, 17.0, -1.9, 5.2, 4.0], "DD-r²SCAN": [6.7, 11.4, 15.0, -1.9, 5.3, 3.9], "r²SCAN": [7.3, 11.5, 15.2, -1.8, 4.9, 3.7]}, "relaxation_volume_Å3": {"HSE06": 8.8, "DD-r²SCAN": 7.9, "r²SCAN": 8.6}, "relaxation_volume_with_the_Fermi_level_at_the_conduction_band_Å3": {"HSE06": 9.0, "DD-r²SCAN": 12.9, "r²SCAN": 12.1}, "slopes_of_the_formation_energy": {"meV_per_%_of_biaxial_strain": {"(0 0 1)": {"HSE06": -9, "DD-r²SCAN": -22, "r²SCAN": -29}}, "meV_per_%_of_strain_under_uniaxial_stress": {"[1 0 0]": {"HSE06": 14, "DD-r²SCAN": 17, "r²SCAN": 11}}}}, {"charge": 2, "net_spin_μB": 1, "structure_in_HSE06": {"point_group_within_0.04_Å": "1", "in_words": "One N has 1 O at 1.38 Å and 2 Hf at 2.14 to 2.24 Å, and lies 0.91 Å from a site of O, which in the perfect crystal has 3 neighbours at a mean 2.08 Å. The host's other largest moves are O by 0.63 Å. The largest moments, in μB, are 0.68 on N and 0.13 on O.", "nearest_atoms_Å": ["N 0.00 0.00 0.00", "O -0.16 -0.41 1.30", "Hf -1.35 -1.65 -0.20", "Hf 1.83 1.18 -0.53"]}, "Bader_charges_and_volumes_in_HSE06": "N -0.52 e and 11.7 Å³", "elastic_dipole_eV": {"HSE06": [3.5, 5.8, 6.1, 1.5, 4.4, 1.1], "DD-r²SCAN": [3.2, 6.2, 5.0, 1.7, 4.6, 1.3], "r²SCAN": [3.5, 5.9, 5.2, 1.6, 4.3, 1.1]}, "relaxation_volume_Å3": {"HSE06": 3.2, "DD-r²SCAN": 2.5, "r²SCAN": 2.9}, "relaxation_volume_with_the_Fermi_level_at_the_conduction_band_Å3": {"HSE06": 3.4, "DD-r²SCAN": 5.0, "r²SCAN": 4.7}, "slopes_of_the_formation_energy": {"meV_per_%_of_biaxial_strain": {"(0 0 1)": {"HSE06": -21, "DD-r²SCAN": -32, "r²SCAN": -31}}, "meV_per_%_of_strain_under_uniaxial_stress": {"[1 0 0]": {"HSE06": 16, "DD-r²SCAN": 20, "r²SCAN": 15}}}}, {"charge": -1, "net_spin_μB": 0, "structure_in_HSE06": {"point_group_within_0.1_Å": "1", "in_words": "One N has 4 Hf at 2.10 to 2.17 Å, and lies on a site of O, which in the perfect crystal has 4 neighbours at a mean 2.20 Å.", "nearest_atoms_Å": ["N 0.00 0.00 0.00", "Hf 0.64 1.43 1.40", "Hf -1.53 -1.09 0.97", "Hf 1.06 -1.49 -1.14", "Hf -1.09 1.01 -1.58"]}, "Bader_charges_and_volumes_in_HSE06": "N -1.80 e and 13.4 Å³", "elastic_dipole_eV": {"HSE06": [5.7, 1.3, 0.8, -0.2, -0.6, 0.1], "DD-r²SCAN": [6.7, 1.4, 2.6, -0.2, -0.8, 0.0], "r²SCAN": [6.2, 1.2, 2.2, -0.2, -0.7, 0.0]}, "relaxation_volume_Å3": {"HSE06": 2.3, "DD-r²SCAN": 3.6, "r²SCAN": 3.2}, "relaxation_volume_with_the_Fermi_level_at_the_conduction_band_Å3": {"HSE06": 2.2, "DD-r²SCAN": 2.3, "r²SCAN": 2.4}, "slopes_of_the_formation_energy": {"meV_per_%_of_biaxial_strain": {"(0 0 1)": {"HSE06": -65, "DD-r²SCAN": -58, "r²SCAN": -55}}, "meV_per_%_of_strain_under_uniaxial_stress": {"[1 0 0]": {"HSE06": -53, "DD-r²SCAN": -64, "r²SCAN": -59}}}}], "levels": [{"transition": "(+4/+2)", "above_the_valence_band_eV": {"HSE06": 1.29, "DD-r²SCAN": 1.6, "r²SCAN": 0.43}, "growth_of_its_distance_from_the_valence_band_meV_per_GPa": {"HSE06": -17, "DD-r²SCAN": -17, "r²SCAN": -18}, "growth_of_its_distance_from_the_conduction_band_meV_per_GPa": {"HSE06": 18, "DD-r²SCAN": 25, "r²SCAN": 23}}, {"transition": "(+2/-1)", "notes": ["These charges' lowest forms are different centres, on unlike sites. So this level and its shifts hold only if the defect can move from one to the other."], "above_the_valence_band_eV": {"HSE06": 1.73, "DD-r²SCAN": 2.14, "r²SCAN": 0.93}, "growth_of_its_distance_from_the_valence_band_meV_per_GPa": {"HSE06": -2, "DD-r²SCAN": 2, "r²SCAN": 1}, "growth_of_its_distance_from_the_conduction_band_meV_per_GPa": {"HSE06": 2, "DD-r²SCAN": 6, "r²SCAN": 5}}], "agreement_of_the_methods": "Each of the defect's volumes and slopes has 3 methods. Of the 15 that aren't close to zero, they agree on every sign, and their range is a median 28% of the largest size. They differ on the order of the charges' volumes.", "series_in_HSE06": {"hydrostatic_pressure": {"volume_change_%": [-1.5, 0.0, 1.5], "pressure_GPa": [3.05, 0.0, -3.16], "band_gap_eV": [5.732, 5.718, 5.723], "charge_+4": {"change_in_formation_energy_meV": [166, 0, -197], "the_same_at_the_conduction_band_meV": [221, 0, -178], "mean_distance_from_N_to_its_2_nearest_O_Å": [1.342, 1.343, 1.344]}, "charge_+2": {"change_in_formation_energy_meV": [58, 0, -72], "the_same_at_the_conduction_band_meV": [85, 0, -63], "mean_distance_from_N_to_its_1_nearest_O_Å": [1.377, 1.379, 1.38]}, "charge_-1": {"change_in_formation_energy_meV": [59, 0, -37], "mean_distance_from_N_to_its_4_nearest_Hf_Å": [2.127, 2.136, 2.146]}, "(+4/+2)_above_the_valence_band_eV": [1.238, 1.292, 1.355], "(+2/-1)_between_different_centres_above_the_valence_band_eV": [1.726, 1.726, 1.738]}, "biaxial_strain_on_(0 0 1)": {"strain_%": [-2.0, -1.0, 0.0, 1.0, 2.0], "stress_GPa": [-8.91, -4.41, 0.0, 4.24, 8.28], "volume_change_per_unit_strain": 1.08, "band_gap_eV": [5.882, 5.782, 5.718, 5.67, 5.63], "rise_of_the_valence_top_beyond_its_mean_slope_meV": [-37, -8, 0, -7, -28], "charge_+4": {"change_in_formation_energy_meV": [-177, -37, 0, -43, -158], "the_same_at_the_conduction_band_meV": [478, 218, 0, -236, -511], "mean_distance_from_N_to_its_2_nearest_O_Å": [1.339, 1.341, 1.343, 1.344, 1.345]}, "charge_+2": {"change_in_formation_energy_meV": [-40, 3, 0, -36, -102], "the_same_at_the_conduction_band_meV": [287, 131, 0, -132, -279], "mean_distance_from_N_to_its_1_nearest_O_Å": [1.375, 1.377, 1.379, 1.38, 1.38]}, "charge_-1": {"change_in_formation_energy_meV": [167, 72, 0, -56, -99], "mean_distance_from_N_to_its_4_nearest_Hf_Å": [2.126, 2.131, 2.136, 2.142, 2.148]}, "(+4/+2)_above_the_valence_band_eV": [1.36, 1.312, 1.292, 1.296, 1.32], "(+2/-1)_between_different_centres_above_the_valence_band_eV": [1.795, 1.749, 1.726, 1.719, 1.727]}, "uniaxial_stress_along_[1 0 0]": {"strain_%": [-1.0, 0.0, 1.0], "stress_GPa": [-2.48, 0.0, 2.59], "volume_change_per_unit_strain": 0.49, "band_gap_eV": [5.737, 5.718, 5.7], "charge_+4": {"change_in_formation_energy_meV": [-9, 0, 2], "the_same_at_the_conduction_band_meV": [66, 0, -71], "mean_distance_from_N_to_its_2_nearest_O_Å": [1.343, 1.343, 1.343]}, "charge_+2": {"change_in_formation_energy_meV": [-16, 0, 12], "the_same_at_the_conduction_band_meV": [22, 0, -25], "mean_distance_from_N_to_its_1_nearest_O_Å": [1.378, 1.379, 1.379]}, "charge_-1": {"change_in_formation_energy_meV": [56, 0, -52], "mean_distance_from_N_to_its_4_nearest_Hf_Å": [2.135, 2.136, 2.138]}, "(+4/+2)_above_the_valence_band_eV": [1.289, 1.292, 1.297], "(+2/-1)_between_different_centres_above_the_valence_band_eV": [1.75, 1.726, 1.704]}}, "run_times": ["HSE06 relaxation and search for lower states of the perfect supercell, in the DFT code (144 atoms): 42 s on one H200.", "HSE06 relaxation and search for lower states, in the DFT code, 3 runs (144 atoms): 43 to 48 s each on one H200.", "HSE06 relaxations and searches for lower states under strain of the perfect supercell, in the DFT code, 2 runs (144 atoms): 76 to 92 s each on one H200.", "HSE06 relaxations and searches for lower states under strain of the perfect supercell, in the DFT code (144 atoms): 138 s on one H100.", "HSE06 relaxations and searches for lower states under strain, in the DFT code, 3 runs (144 atoms): 256 to 282 s each on one H200.", "DD-r²SCAN relaxation and search for lower states of the perfect supercell, in the DFT code (144 atoms): 56 s on one H200.", "DD-r²SCAN relaxation and search for lower states, in the DFT code, 3 runs (144 atoms): 51 to 54 s each on one H200.", "r²SCAN relaxation and search for lower states of the perfect supercell, in the DFT code (144 atoms): 178 s on 16 vCPUs (AMD EPYC).", "r²SCAN relaxation and search for lower states, in the DFT code, 3 runs (144 atoms): 145 to 210 s each on 16 vCPUs (AMD EPYC)."]}